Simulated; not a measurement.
{"formula": "Ra2InRuO6", "space_group": "Fm-3m", "property": "effective masses", "method": {"name": "r²SCAN without spin–orbit coupling or phonons, as the bare bands' conductivity masses, averaged over each edge's carriers at 300 K", "program": "The DFT code and BoltzTraP2 26.3.1"}, "notes": ["The distance to the next band is the least at one k-point, among the states within 0.1 eV of the edge.", "The masses are averaged over magnetic domains.", "Spin–orbit coupling on its heavy atoms can change the masses markedly.", "The moments are held in their order, which a real crystal may have lost at 300 K. Another order, even of nearly the same energy, can halve or double a heavy mass.", "The remaining notes are on the crystal's structure and ground state.", "Nearly all the compounds of Ra from which the hull is built are copies of like elements' compounds, so a missing competing phase is likelier than usual.", "The magnetic orders were compared without spin–orbit coupling, which is strong on Ru, and can change which is lowest.", "r²SCAN can choose the wrong magnetic order, or give one to a crystal that really has none."], "caution": "Some of these results are doubtful; see the notes after them.", "values": {"electron_mass_mₑ": 2.5, "electron_density_of_states_mass_mₑ": 2.8, "effective_density_of_conduction_states_at_300_K_per_cm3": 1.2e+20, "distance_to_the_next_conduction_band_of_its_spin_eV": 0.08, "hole_mass_mₑ": 3.4, "hole_density_of_states_mass_mₑ": 5.0, "effective_density_of_valence_states_at_300_K_per_cm3": 2.8e+20, "distance_to_the_next_valence_band_of_its_spin_eV": 0.0}, "structure": {"cell": {"a": 8.313}, "sites": [["Ra", "8c", 0.25, 0.25, 0.25], ["In", "4a", 0, 0, 0], ["Ru", "4b", 0.5, 0.5, 0.5], ["O", "24e", 0.2621, 0, 0]], "relaxed_in": "r²SCAN", "starting_structure": "a guess, made by putting other elements into another crystal's structure, with its cell estimated from like compounds, by learned potentials and a fit to DFT's volumes"}, "ground_state": {"method": "r²SCAN", "program": "dft", "energy_above_hull_meV_per_atom": 0, "magnetic_order": "antiferromagnetic"}, "notes_on_the_results": {"notes": ["The gap of these bands, 1.29 eV, is well under HSE06's, 2.48, so their edges may be other states than the real ones, or have other shapes.", "The magnetic cell is twice as large as the crystal's primitive cell. That folds the bands, so the next band can be the same one, brought from another wavevector.", "The remaining notes are on the crystal's structure and ground state.", "Without a U, the gap in r²SCAN of a compound with moments on an open d shell can be several times too narrow."], "on_the_method": {"known_error": "We have no test on magnets or on bands as narrow as its holes', whose masses depend strongly on the functional, and whose real carriers often hop as small polarons."}}, "run_times": {"this_property": ["r²SCAN single point with band energies, 5 runs (20 atoms, 150 k-points, spin-polarised): from 25 s (bands at 30 k-points) to 2.7 min (bands at 320 k-points) on 16 vCPUs (Intel Xeon), summing to 8.8 min.", "BoltzTraP2, band interpolation and Boltzmann transport (20 atoms, 14 bands, 478 irreducible k-points): 7 s on 4 vCPUs (AMD EPYC).", "Together these used 2.4 vCPU-hours."]}}